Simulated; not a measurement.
{"material": "P-6m2 GaSe(0001) on P4₂/mnm SnO₂(100)", "family": "junctions of semiconductors and insulators", "design": {"substrate": "SnO2", "film": "GaSe", "fit": 1}, "method": "One abrupt interface between two stoichiometric slabs in vacuum, at 0 K, with the film strained to the substrate. Indices are on the axes of each space group's standard setting. Each crystal was relaxed beforehand in r²SCAN+rVV10 in VASP. The learned potential PET-MAD ranked its faces and endings, and with D3 chose the arrangement, and but for magnetic metals and some other magnets set the film's thinning and inner displacements and each slab's far face, which DFT holds as they are. r²SCAN+rVV10 in our DFT code (PAW, 480 eV, dipole correction) relaxed up to 6 Å on each side of the interface, and the same atoms of each slab alone, for up to three pairs of endings. The values are those of the pair with the highest work of separation less the cost of its two cuts, which is the potential's less what the bare slabs gain in DFT. Band edges are those of the unstrained bulk crystals in HSE06, plus any spin–orbit shift from r²SCAN in VASP, lined up by the atoms' potentials in each slab's middle, and followed to the interface along any field there.", "check_against_measurements": {"summary": "The valence offsets were compared with published measurements on 103 pairs, whatever face was measured, and the conduction offsets on 40, many of them derived from measured gaps. They were 0.91 and 0.93 eV off (root mean square). Half of the valence offsets were within 0.38 eV, but 19 missed by over 1 eV, and the worst by 3.9 eV. Sorted afterwards, those with a face that is said to be made neutral by a partly filled plane, or with a warning of a field, did no better than predicting no change, and those with a gap of over 6 eV were about 1.2 eV off. The work and the dipole are unchecked. About a fifth of the library was added after this comparison: most of its magnets, ordered alloys and semimetals, every crystal of over 24 atoms, and those with Pr, Nd or a noble gas.", "properties": {"valence offset": {"bar": "missed, with a mean error in a change of 0.92 eV, against a bar of 0.35 and 1.76 for predicting no change", "least_change_taken_as_resolved": "0.95 eV"}, "conduction offset": {"bar": "missed, with a mean error in a change of 0.70 eV, against a bar of 0.35 and 1.42 for predicting no change", "least_change_taken_as_resolved": "0.95 eV"}}}, "warnings": ["Nothing tests how far the two crystals would react in time, or whether this interface could be grown. Other faces, endings or oxygen contents can give very different values."], "caution": "Some of these results are doubtful; see the notes after them.", "substrate": {"formula": "SnO2", "space_group": "P4_2/mnm", "lattice_lengths_A": [4.752, 4.752, 3.205], "face": "(100)", "cells_in_the_ending": 1, "outer_planes_before_relaxing": "O, Sn at 0.9 Å, O at 1.8 Å, O at 2.4 Å", "on_the_relaxed_bare_face": "each element's outermost atom lies at a depth of 0.0 Å for O and 1.0 Å for Sn", "hse06_gap_eV": 2.85, "r2scan_rvv10_gap_without_spin_orbit_coupling_eV": 1.75, "spin_orbit_coupling_included": true, "bare_ionisation_energy_eV": 9.29, "bare_electron_affinity_eV": 6.43}, "film": {"formula": "GaSe", "space_group": "P-6m2", "lattice_lengths_A": [3.76, 3.76, 16.028], "face": "(0001)", "cells_in_the_ending": 1, "outer_planes_before_relaxing": "Se, Ga at 1.2 Å", "on_the_relaxed_bare_face": "each element's outermost atom lies at a depth of 0.0 Å for Se and 1.2 Å for Ga", "note": "The lattice lengths are the unstrained crystal's, and the bare levels the strained film's.", "hse06_gap_eV": 1.78, "r2scan_rvv10_gap_without_spin_orbit_coupling_eV": 1.39, "spin_orbit_coupling_included": true, "bare_ionisation_energy_eV": 5.43, "bare_electron_affinity_eV": 3.65}, "fit": "5 cells of GaSe(0001) on 4 of SnO₂(100), with [10-10] along [001], in 60.9 Å² and 176 atoms; the film is strained by +1.1% and −1.6% in the plane and +0.3% along its normal", "values": {"valence_offset_eV": 3.04, "conduction_offset_eV": 1.96, "work_of_separation_J_per_m2": 0.32, "shortest_distance_across_A": 3.09, "interface_dipole_eV": -0.82, "alignment": "a broken gap (type III), with the lower conduction edge in SnO₂ and the higher valence edge in GaSe"}, "standard_errors": {"valence_offset_eV": 0.2, "conduction_offset_eV": 0.2, "interface_dipole_eV": 0.2}, "definitions": {"valence_offset_eV": "The film's valence edge less the substrate's.", "conduction_offset_eV": "The film's conduction edge less the substrate's.", "work_of_separation_J_per_m2": "The energy to part the interface into two relaxed slabs, with the film still strained.", "shortest_distance_across_A": "The shortest distance between an atom of the substrate and one of the film.", "interface_dipole_eV": "How far joining raises the film's levels against the substrate's, from where a common vacuum level puts them.", "standard_errors": "Rough allowances for tied endings, a field in a slab, charge in r²SCAN's bands or a semimetal's gap on the k-mesh. They aren't statistical, and leave out the method's own error."}, "search": ["the learned potential PET-MAD, with D3's dispersion, relaxed 32 placings of 2 pairs of endings, and has a work of separation of 0.38 J/m² for this one", "SnO₂ ends, before relaxing and in one cell of its face, in O, Sn at 0.9 Å, O at 1.8 Å, O at 2.4 Å", "GaSe ends, before relaxing and in one cell of its face, in Se, Ga at 1.2 Å"], "other_endings": ["in the same DFT with GaSe ending in another arrangement of the same planes, which ranks 0.00 J/m² behind: valence offset +3.05 eV, conduction offset +1.97 eV, dipole −0.83 eV and work of separation 0.32 J/m², with a bare ionisation energy of 5.41 eV for GaSe and Se–O nearest across (its joined cell's furthest atom, of O, moved 0.27 Å; less sure, for charge in r²SCAN's own bands)", "another pair of endings ties with the first, in this ranking or in the potential's alone, so its values could have come first"], "bonding": "shortest distance across 3.09 Å (Se–O, the film's atom first); contacts within 1.17 times their covalent radii and 0.7 Å of both atoms' shortest: none", "structure": {"cell_A": [[-6.41, 0.0, 0.0], [-3.205, -9.504, 0.0], [0.0, 0.0, 64.0]], "symbols": "O Sn O O Sn O O Sn O O Sn O O Sn O O Sn O O Sn O O Sn O O Sn O O Sn O O Sn O O Sn O O Sn O O Sn O O Sn O O Sn O O Sn O O Sn O O Sn O O Sn O O Sn O O Sn O O Sn O O Sn O O Sn O O Sn O O Sn O O Sn O O Sn O O Sn O O Sn O O Sn O Se Ga Ga Se Se Ga Ga Se Se Ga Ga Se Se Ga Ga Se Se Ga Ga Se Se Ga Ga Se Se Ga Ga Se Se Ga Ga Se Se Ga Ga Se Se Ga Ga Se Se Ga Ga Se Se Ga Ga Se Se Ga Ga Se Se Ga Ga Se Se Ga Ga Se Se Ga Ga Se Se Ga Ga Se Se Ga Ga Se Se Ga Ga Se Se Ga Ga Se", "substrate_atoms": 96, "positions_from_the_learned_potential_A": [[-6.41, -3.03, 6.88], [-4.81, -2.43, 7.92], [-6.41, -1.33, 8.78], [-4.81, -3.78, 9.44], [-6.41, -4.75, 10.32], [-4.81, -0.93, 11.23], [-6.41, -3.3, 11.78], [-4.81, -2.38, 12.69], [-6.41, -1.45, 13.62], [-4.81, -3.83, 14.14], [-6.41, -4.75, 15.07], [-4.81, -0.92, 15.99], [-6.41, -3.3, 16.52], [-4.81, -2.38, 17.44], [-6.41, -1.45, 18.37], [-4.81, -3.83, 18.9], [-6.41, -4.75, 19.82], [-4.81, -0.91, 20.75], [-6.41, -3.31, 21.3], [-4.81, -2.37, 22.19], [-6.41, -1.42, 23.11], [-4.8, -3.71, 23.74], [-6.41, -4.8, 24.58], [-4.81, -0.61, 25.67], [-3.21, -3.03, 6.88], [-1.6, -2.43, 7.92], [-3.2, -1.33, 8.78], [-1.6, -3.78, 9.44], [-3.21, -4.75, 10.32], [-1.6, -0.93, 11.23], [-3.2, -3.3, 11.78], [-1.6, -2.38, 12.69], [-3.2, -1.45, 13.62], [-1.6, -3.83, 14.14], [-3.2, -4.75, 15.07], [-1.6, -0.92, 15.99], [-3.2, -3.3, 16.52], [-1.6, -2.38, 17.44], [-3.2, -1.45, 18.37], [-1.6, -3.83, 18.9], [-3.2, -4.75, 19.82], [-1.6, -0.91, 20.75], [-3.2, -3.31, 21.3], [-1.6, -2.37, 22.19], [-3.2, -1.42, 23.11], [-1.6, -3.71, 23.74], [-3.2, -4.8, 24.59], [-1.6, -0.61, 25.67], [-6.41, -7.78, 6.88], [-4.81, -7.18, 7.92], [-6.41, -6.08, 8.78], [-4.81, -8.53, 9.44], [-6.41, -9.5, 10.32], [-4.81, -5.68, 11.23], [-6.41, -8.05, 11.78], [-4.81, -7.13, 12.69], [-6.41, -6.2, 13.62], [-4.81, -8.58, 14.14], [-3.2, 0.0, 15.07], [-4.81, -5.68, 15.99], [-6.41, -8.05, 16.52], [-4.81, -7.13, 17.44], [-6.41, -6.2, 18.37], [-4.81, -8.58, 18.9], [-3.2, 0.0, 19.82], [-4.81, -5.67, 20.75], [-6.41, -8.06, 21.3], [-4.81, -7.12, 22.19], [-6.41, -6.17, 23.11], [-4.81, -8.46, 23.74], [-3.2, -0.05, 24.59], [-4.81, -5.36, 25.67], [-3.21, -7.78, 6.88], [-8.01, -7.18, 7.92], [-3.2, -6.08, 8.78], [-8.01, -8.53, 9.44], [-3.21, -9.5, 10.32], [-8.01, -5.68, 11.23], [-3.2, -8.05, 11.78], [-8.01, -7.13, 12.69], [-3.2, -6.2, 13.62], [-8.01, -8.58, 14.14], [0.0, 0.0, 15.07], [-8.01, -5.68, 15.99], [-3.2, -8.05, 16.52], [-8.01, -7.13, 17.44], [-3.2, -6.2, 18.37], [-8.01, -8.58, 18.9], [0.0, 0.0, 19.82], [-8.01, -5.66, 20.76], [-3.2, -8.06, 21.3], [-8.01, -7.12, 22.19], [-3.21, -6.18, 23.11], [-8.01, -8.46, 23.74], [-6.41, -0.04, 24.58], [-8.0, -5.35, 25.67], [-4.26, -2.91, 57.12], [-3.21, -1.01, 55.95], [-3.2, -1.01, 53.51], [-4.25, -2.91, 52.35], [-3.19, -1.01, 49.07], [-5.35, -1.01, 47.91], [-5.34, -1.01, 45.48], [-3.19, -1.01, 44.32], [-4.26, -2.91, 41.04], [-3.2, -1.01, 39.88], [-3.2, -1.01, 37.44], [-4.25, -2.91, 36.28], [-3.19, -1.01, 33.0], [-5.35, -1.01, 31.82], [-5.35, -1.01, 29.38], [-3.19, -1.01, 28.29], [-7.46, -4.81, 57.12], [-6.41, -2.91, 55.95], [-6.41, -2.91, 53.51], [-7.46, -4.81, 52.35], [-6.4, -2.91, 49.07], [-2.14, -2.91, 47.91], [-2.14, -2.91, 45.48], [-6.4, -2.91, 44.32], [-7.46, -4.81, 41.04], [-6.41, -2.91, 39.88], [-6.41, -2.91, 37.44], [-7.46, -4.81, 36.28], [-6.4, -2.91, 33.0], [-2.13, -2.91, 31.84], [-2.13, -2.9, 29.41], [-6.4, -2.91, 28.22], [-7.46, -8.61, 57.12], [-6.41, -6.71, 55.95], [-6.41, -6.71, 53.51], [-7.46, -8.61, 52.35], [-6.4, -6.71, 49.07], [-8.55, -6.71, 47.91], [-8.55, -6.71, 45.48], [-6.4, -6.71, 44.32], [-7.46, -8.61, 41.04], [-6.41, -6.71, 39.88], [-6.41, -6.71, 37.44], [-7.46, -8.61, 36.28], [-6.4, -6.71, 33.0], [-8.55, -6.71, 31.83], [-8.54, -6.71, 29.39], [-6.4, -6.72, 28.23], [-4.26, -6.71, 57.12], [-3.21, -4.81, 55.95], [-3.2, -4.81, 53.51], [-4.25, -6.71, 52.35], [-3.19, -4.81, 49.07], [-5.35, -4.81, 47.91], [-5.34, -4.81, 45.48], [-3.19, -4.81, 44.32], [-4.26, -6.71, 41.04], [-3.2, -4.81, 39.88], [-3.2, -4.81, 37.44], [-4.25, -6.71, 36.28], [-3.19, -4.81, 33.0], [-5.35, -4.81, 31.82], [-5.36, -4.81, 29.38], [-3.19, -4.8, 28.3], [-1.05, -1.01, 57.12], [-3.21, -8.61, 55.95], [-3.2, -8.61, 53.51], [-1.05, -1.01, 52.35], [-3.19, -8.61, 49.07], [-5.35, -8.61, 47.91], [-5.34, -8.61, 45.48], [-3.19, -8.61, 44.32], [-1.05, -1.01, 41.04], [-3.2, -8.61, 39.88], [-3.2, -8.61, 37.44], [-1.05, -1.01, 36.28], [-3.19, -8.61, 33.0], [-5.35, -8.61, 31.83], [-5.35, -8.6, 29.4], [-3.2, -8.6, 28.26]], "relaxed_positions_A": [[-6.41, -3.03, 6.88], [-4.81, -2.43, 7.92], [-6.41, -1.33, 8.78], [-4.81, -3.78, 9.44], [-6.41, -4.75, 10.32], [-4.81, -0.93, 11.23], [-6.41, -3.3, 11.78], [-4.81, -2.38, 12.69], [-6.41, -1.45, 13.62], [-4.81, -3.83, 14.14], [-6.41, -4.75, 15.07], [-4.81, -0.92, 15.99], [-6.41, -3.3, 16.52], [-4.81, -2.38, 17.44], [-6.41, -1.45, 18.37], [-4.81, -3.83, 18.9], [-6.41, -4.75, 19.82], [-4.81, -0.93, 20.73], [-6.41, -3.31, 21.29], [-4.81, -2.37, 22.19], [-6.41, -1.4, 23.08], [-4.8, -3.69, 23.75], [-6.41, -4.8, 24.58], [-4.81, -0.69, 25.61], [-3.21, -3.03, 6.88], [-1.6, -2.43, 7.92], [-3.2, -1.33, 8.78], [-1.6, -3.78, 9.44], [-3.21, -4.75, 10.32], [-1.6, -0.93, 11.23], [-3.2, -3.3, 11.78], [-1.6, -2.38, 12.69], [-3.2, -1.45, 13.62], [-1.6, -3.83, 14.14], [-3.2, -4.75, 15.07], [-1.6, -0.92, 15.99], [-3.2, -3.3, 16.52], [-1.6, -2.38, 17.44], [-3.2, -1.45, 18.37], [-1.6, -3.83, 18.9], [-3.2, -4.75, 19.82], [-1.6, -0.93, 20.73], [-3.2, -3.31, 21.29], [-1.6, -2.37, 22.19], [-3.2, -1.4, 23.07], [-1.6, -3.69, 23.75], [-3.2, -4.81, 24.6], [-1.6, -0.69, 25.62], [-6.41, -7.78, 6.88], [-4.81, -7.18, 7.92], [-6.41, -6.08, 8.78], [-4.81, -8.53, 9.44], [-6.41, -9.5, 10.32], [-4.81, -5.68, 11.23], [-6.41, -8.05, 11.78], [-4.81, -7.13, 12.69], [-6.41, -6.2, 13.62], [-4.81, -8.58, 14.14], [-3.2, 0.0, 15.07], [-4.81, -5.68, 15.99], [-6.41, -8.05, 16.52], [-4.81, -7.13, 17.44], [-6.41, -6.2, 18.37], [-4.81, -8.58, 18.9], [-3.2, 0.0, 19.82], [-4.81, -5.68, 20.73], [-6.41, -8.07, 21.29], [-4.81, -7.12, 22.19], [-6.41, -6.15, 23.07], [-4.81, -8.45, 23.75], [-3.2, -0.06, 24.58], [-4.81, -5.44, 25.61], [-3.21, -7.78, 6.88], [-8.01, -7.18, 7.92], [-3.2, -6.08, 8.78], [-8.01, -8.53, 9.44], [-3.21, -9.5, 10.32], [-8.01, -5.68, 11.23], [-3.2, -8.05, 11.78], [-8.01, -7.13, 12.69], [-3.2, -6.2, 13.62], [-8.01, -8.58, 14.14], [0.0, 0.0, 15.07], [-8.01, -5.68, 15.99], [-3.2, -8.05, 16.52], [-8.01, -7.13, 17.44], [-3.2, -6.2, 18.37], [-8.01, -8.58, 18.9], [0.0, 0.0, 19.82], [-8.01, -5.68, 20.73], [-3.2, -8.06, 21.29], [-8.01, -7.12, 22.19], [-3.2, -6.15, 23.08], [-8.01, -8.45, 23.75], [-6.41, -0.05, 24.59], [-8.0, -5.44, 25.62], [-4.26, -2.91, 57.05], [-3.21, -1.01, 55.89], [-3.21, -1.01, 53.45], [-4.26, -2.91, 52.29], [-3.2, -1.01, 49.01], [-5.35, -1.01, 47.85], [-5.35, -1.01, 45.42], [-3.2, -1.01, 44.26], [-4.26, -2.91, 40.98], [-3.21, -1.01, 39.81], [-3.21, -1.01, 37.38], [-4.26, -2.91, 36.22], [-3.2, -1.01, 32.94], [-5.36, -1.01, 31.77], [-5.36, -1.01, 29.33], [-3.19, -1.02, 28.24], [-7.47, -4.81, 57.05], [-6.42, -2.91, 55.89], [-6.41, -2.91, 53.45], [-7.46, -4.81, 52.29], [-6.4, -2.91, 49.01], [-2.15, -2.91, 47.85], [-2.14, -2.91, 45.42], [-6.4, -2.91, 44.26], [-7.46, -4.81, 40.98], [-6.41, -2.91, 39.81], [-6.41, -2.91, 37.38], [-7.46, -4.81, 36.22], [-6.4, -2.91, 32.94], [-2.14, -2.91, 31.79], [-2.12, -2.91, 29.37], [-6.41, -2.92, 28.16], [-7.47, -8.61, 57.05], [-6.42, -6.71, 55.89], [-6.41, -6.71, 53.45], [-7.46, -8.61, 52.29], [-6.4, -6.71, 49.01], [-8.56, -6.71, 47.85], [-8.55, -6.71, 45.42], [-6.4, -6.71, 44.26], [-7.46, -8.61, 40.98], [-6.41, -6.71, 39.81], [-6.41, -6.71, 37.38], [-7.46, -8.61, 36.22], [-6.4, -6.71, 32.94], [-8.56, -6.71, 31.78], [-8.54, -6.71, 29.34], [-6.4, -6.73, 28.18], [-4.26, -6.71, 57.05], [-3.21, -4.81, 55.89], [-3.21, -4.81, 53.45], [-4.26, -6.71, 52.29], [-3.2, -4.81, 49.01], [-5.35, -4.81, 47.85], [-5.35, -4.81, 45.42], [-3.2, -4.81, 44.26], [-4.26, -6.71, 40.98], [-3.21, -4.81, 39.81], [-3.21, -4.81, 37.38], [-4.26, -6.71, 36.22], [-3.2, -4.81, 32.94], [-5.36, -4.81, 31.78], [-5.37, -4.81, 29.34], [-3.2, -4.79, 28.24], [-1.06, -1.01, 57.05], [-3.21, -8.61, 55.89], [-3.21, -8.61, 53.45], [-1.05, -1.01, 52.29], [-3.2, -8.61, 49.01], [-5.35, -8.61, 47.85], [-5.35, -8.61, 45.42], [-3.2, -8.61, 44.26], [-1.06, -1.01, 40.98], [-3.21, -8.62, 39.81], [-3.21, -8.61, 37.38], [-1.05, -1.01, 36.22], [-3.2, -8.61, 32.94], [-5.35, -8.61, 31.79], [-5.35, -8.61, 29.36], [-3.2, -8.6, 28.18]], "largest_force_eV_per_A": 0.017}, "notes_on_the_results": {"warnings": ["In r²SCAN's narrower gaps the two crystals' bands overlap, so charge that passes between them may make the offsets too small."]}, "run_times": ["structure search with the learned potential PET-MAD and D3 (176 atoms): 308 s on 16 vCPUs (Intel Xeon).", "r²SCAN+rVV10 potentials and edges of a bulk crystal in our DFT code, 2 runs (6 to 8 atoms): 5 to 6 s each on 16 vCPUs (AMD EPYC, Intel Xeon).", "HSE06 band edges of a bulk crystal in our DFT code, 2 runs (6 to 8 atoms): 5 to 9 s each on 16 vCPUs (AMD EPYC).", "r²SCAN+rVV10 relaxation of a slab in our DFT code, 5 runs (80 to 176 atoms): 70 to 942 s each on 16 vCPUs (AMD EPYC, Intel Xeon).", "r²SCAN+rVV10 single point of a slab in our DFT code, 5 runs (80 to 176 atoms): 35 to 319 s each on 16 vCPUs (AMD EPYC)."]}